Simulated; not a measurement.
{"subject": "Segregation of C to the Σ13 (31-40)[0001] symmetric tilt boundary of Ru (hcp)", "series": ["Guests at the Σ13 (31-40)[0001] symmetric tilt boundary of Ru (hcp), in which the guest changes", "C at the grain boundaries of Ru (hcp), in which the boundary changes", "C at the Σ13 (31-40)[0001] symmetric tilt boundary of hcp metals, in which the host changes"], "method": "Plane-wave PAW r²SCAN in our DFT code, at a cutoff of 450 eV, with no spin–orbit coupling, zero-point energy or entropy. The periodic cell has 144 sites and one guest for every 0.83 nm² of the boundary, 8.5 Å from its images. Its size is fixed, and its second boundary, whose atoms are held, is 12.0 Å away. The learned potential PET-MAD proposed forms at the boundary from 143 starts. r²SCAN relaxed 17 of those forms, mostly the likeliest to be lowest. The perfect crystal, in a cell of 96 sites, was searched likewise. The starts had the guest both on sites and in holes, and an atom that it replaces goes to the perfect crystal. A guest beside a vacancy wasn't tried, and a large one may lie lower there. Relaxations ran to 0.015 eV/Å, looser than the program's default, on 5 k-points with a Gaussian smearing of 0.25 eV. Each energy is a single point on 30 k-points, at a smearing of 0.15 eV, with a search for lower electronic states, extrapolated to no smearing. In those the program solves a few k-points and interpolates to the rest, which isn't its default, and the search's trials take a coarser mesh. The other cells' meshes are about as dense. The other methods are such single points on r²SCAN's lowest structures, scaled to their own volume of Ru: PBEsol (390 eV, lengths × 0.9954) and RPBE (390 eV, lengths × 1.0116). Neighbours are an element's atoms up to 1.25 times as far as its nearest. A segregation energy is a form's energy less that of the guest's lowest form in the perfect crystal, so a negative one means that the boundary binds it. Whether the guest would dissolve or precipitate isn't tested.", "known_errors": "In our tests on 14 cases in metals, twice the area moved the lowest segregation energy by 0.04 eV on average (6% of the mean size, and at most 0.20 eV), and the change in the work of separation by 0.05 eV on average (5% of the mean size, and at most 0.39 eV). Harder searches on other potentials found a form over 0.05 eV lower, in the bulk or at the boundary, in none of 40 random cases, and on the faces in 1 of 40.", "lab_check": "This sort missed its lab check, of segregation energies in metals. Differences between guests' enthalpies in one metal were off by 0.43 eV, or 139% of their measured size. The median of three of our higher-energy boundaries stood for a polycrystal. Ours is the lowest site's energy at 0 K, while a measurement is made hot, and averages over many sites.", "clean_boundary": {"method": "r²SCAN", "crystal": "hcp", "sigma": 13, "disorientation_deg": 27.8, "work_of_separation_J_m2": 5.06, "roomiest_hole_radius_A": 1.99, "roomiest_hole_radius_in_the_bulk_A": 1.89, "repeat_in_coincidence_cells": 1, "found_by": "A search of 13,219 trials on interatomic potentials, ranked by the learned PET-MAD, varied the grains' slide, the boundary's number of atoms and its repeat, at the crystal's composition. r²SCAN relaxed the lowest candidates, and this is the lowest of those that ended soundly, or the simplest that ties with it."}, "in_the_perfect_crystal": [{"form": "interstitial", "r²SCAN": {"nearest_site_of_the_clean_cell_A": 1.89, "guest_to_neighbours_A": {"Ru": [2.0, 2.0, 2.0, 2.0, 2.0, 2.0]}, "guest_Voronoi_volume_A3": 8.0, "largest_move_of_the_host_A": 0.11, "guest_Bader_charge_e": -0.9}}, {"form": "off its site, with one Ru site left empty 1.6 Å away", "r²SCAN": {"site_without_the_guest": {"neighbours": "12 Ru at a mean 2.67 Å", "Voronoi_volume_A3": 13.5}, "guest_off_that_site_A": 1.59, "guest_to_neighbours_A": {"Ru": [1.97, 1.97, 1.98, 1.98, 2.2]}, "guest_Voronoi_volume_A3": 11.5, "largest_move_of_the_host_A": 0.08, "guest_Bader_charge_e": -0.76, "above_the_lowest_eV": 1.9}}], "at_the_boundary": [{"form": "interstitial, 0.7 Å from the plane", "such_places_per_nm2": 9.63, "r²SCAN": {"nearest_site_of_the_clean_cell_A": 1.88, "guest_to_neighbours_A": {"Ru": [1.99, 2.02, 2.1, 2.11, 2.13]}, "guest_Voronoi_volume_A3": 9.7, "largest_move_of_the_host_A": 0.21, "guest_Bader_charge_e": -0.79, "segregation_energy_eV": -1.23}}, {"form": "interstitial, 2.2 Å from the plane", "such_places_per_nm2": 9.63, "r²SCAN": {"nearest_site_of_the_clean_cell_A": 1.31, "guest_to_neighbours_A": {"Ru": [1.94, 2.01, 2.08, 2.08, 2.09]}, "guest_Voronoi_volume_A3": 9.7, "largest_move_of_the_host_A": 0.69, "guest_Bader_charge_e": -0.78, "segregation_energy_eV": -1.0}}, {"form": "interstitial, 0.7 Å from the plane", "such_places_per_nm2": 9.63, "r²SCAN": {"nearest_site_of_the_clean_cell_A": 1.64, "guest_to_neighbours_A": {"Ru": [1.95, 1.96, 2.01, 2.02, 2.16]}, "guest_Voronoi_volume_A3": 9.8, "largest_move_of_the_host_A": 0.45, "guest_Bader_charge_e": -0.79, "segregation_energy_eV": -0.99}}, {"form": "interstitial, 0.6 Å from the plane", "such_places_per_nm2": 9.63, "r²SCAN": {"nearest_site_of_the_clean_cell_A": 1.87, "guest_to_neighbours_A": {"Ru": [2.0, 2.02, 2.03, 2.03, 2.03, 2.17]}, "guest_Voronoi_volume_A3": 8.8, "largest_move_of_the_host_A": 0.16, "guest_Bader_charge_e": -0.89, "segregation_energy_eV": -0.92}}, {"form": "interstitial, 1.9 Å from the plane", "such_places_per_nm2": 4.81, "r²SCAN": {"nearest_site_of_the_clean_cell_A": 1.14, "guest_to_neighbours_A": {"Ru": [1.91, 1.95, 2.02, 2.16, 2.17]}, "guest_Voronoi_volume_A3": 10.1, "largest_move_of_the_host_A": 0.79, "guest_Bader_charge_e": -0.77, "segregation_energy_eV": -0.78}}, {"form": "interstitial, 1.8 Å from the plane", "such_places_per_nm2": 9.63, "r²SCAN": {"nearest_site_of_the_clean_cell_A": 1.37, "guest_to_neighbours_A": {"Ru": [1.91, 1.98, 2.01, 2.05, 2.05]}, "guest_Voronoi_volume_A3": 9.1, "largest_move_of_the_host_A": 0.59, "guest_Bader_charge_e": -0.8, "segregation_energy_eV": -0.34}}, {"form": "in place of Ru, 0.4 Å from the plane", "such_places_per_nm2": 4.81, "r²SCAN": {"site_without_the_guest": {"neighbours": "9 Ru at a mean 2.60 Å", "Voronoi_volume_A3": 13.9}, "guest_off_that_site_A": 1.28, "guest_to_neighbours_A": {"Ru": [1.97, 2.07, 2.11, 2.12, 2.25]}, "guest_Voronoi_volume_A3": 11.6, "largest_move_of_the_host_A": 0.32, "guest_Bader_charge_e": -0.77, "segregation_energy_eV": -0.29}}, {"form": "interstitial, 2.1 Å from the plane", "such_places_per_nm2": 4.81, "r²SCAN": {"nearest_site_of_the_clean_cell_A": 1.24, "guest_to_neighbours_A": {"Ru": [1.88, 1.94, 1.99, 2.14, 2.14]}, "guest_Voronoi_volume_A3": 9.6, "largest_move_of_the_host_A": 0.72, "guest_Bader_charge_e": -0.78, "segregation_energy_eV": -0.13}}, {"form": "interstitial, 3.9 Å from the plane", "such_places_per_nm2": 9.63, "r²SCAN": {"nearest_site_of_the_clean_cell_A": 1.62, "guest_to_neighbours_A": {"Ru": [1.95, 1.96, 2.0, 2.01, 2.03, 2.28]}, "guest_Voronoi_volume_A3": 8.6, "largest_move_of_the_host_A": 0.42, "guest_Bader_charge_e": -0.85, "segregation_energy_eV": -0.07}}, {"form": "interstitial, 3.2 Å from the plane", "such_places_per_nm2": 9.63, "r²SCAN": {"nearest_site_of_the_clean_cell_A": 1.61, "guest_to_neighbours_A": {"Ru": [1.93, 1.95, 2.0, 2.02, 2.04, 2.31]}, "guest_Voronoi_volume_A3": 8.6, "largest_move_of_the_host_A": 0.36, "guest_Bader_charge_e": -0.83, "segregation_energy_eV": 0.07}}, {"form": "interstitial, 3.2 Å from the plane", "such_places_per_nm2": 4.81, "r²SCAN": {"nearest_site_of_the_clean_cell_A": 0.89, "guest_to_neighbours_A": {"Ru": [1.93, 1.97, 2.01, 2.18, 2.18]}, "guest_Voronoi_volume_A3": 10.1, "largest_move_of_the_host_A": 1.04, "guest_Bader_charge_e": -0.76, "segregation_energy_eV": 0.08}}, {"form": "interstitial, 1.3 Å from the plane", "such_places_per_nm2": 9.63, "r²SCAN": {"nearest_site_of_the_clean_cell_A": 1.48, "guest_to_neighbours_A": {"Ru": [1.87, 1.89, 1.93, 2.06, 2.26]}, "guest_Voronoi_volume_A3": 9.5, "largest_move_of_the_host_A": 0.41, "guest_Bader_charge_e": -0.75, "segregation_energy_eV": 0.33}}, {"form": "in place of Ru, 1.6 Å from the plane (the tightest site)", "such_places_per_nm2": 4.81, "r²SCAN": {"site_without_the_guest": {"neighbours": "11 Ru at a mean 2.64 Å", "Voronoi_volume_A3": 13.3}, "guest_off_that_site_A": 0.96, "guest_to_neighbours_A": {"Ru": [1.99, 2.08, 2.11, 2.13, 2.22]}, "guest_Voronoi_volume_A3": 11.5, "largest_move_of_the_host_A": 0.4, "guest_Bader_charge_e": -0.76, "segregation_energy_eV": 0.36}}, {"form": "off its site, 0.8 Å from the plane, with one Ru site left empty 1.9 Å away", "such_places_per_nm2": 4.81, "r²SCAN": {"site_without_the_guest": {"neighbours": "11 Ru at a mean 2.75 Å", "Voronoi_volume_A3": 14.9}, "guest_off_that_site_A": 1.88, "guest_to_neighbours_A": {"Ru": [1.96, 1.96, 2.01, 2.33]}, "guest_Voronoi_volume_A3": 12.7, "largest_move_of_the_host_A": 0.09, "guest_Bader_charge_e": -0.68, "segregation_energy_eV": 0.38}}, {"form": "interstitial, 3.4 Å from the plane", "such_places_per_nm2": 4.81, "r²SCAN": {"nearest_site_of_the_clean_cell_A": 1.22, "guest_to_neighbours_A": {"Ru": [1.85, 1.92, 1.98, 2.0]}, "guest_Voronoi_volume_A3": 9.6, "largest_move_of_the_host_A": 0.65, "guest_Bader_charge_e": -0.73, "segregation_energy_eV": 0.54}}], "lowest_form": {"segregation_energy_eV": {"r²SCAN": -1.23, "PBEsol": -1.3, "RPBE": -1.06}, "agreement": "The methods agree on the sign. In r²SCAN, PBEsol and RPBE the boundary binds the guest. They span 0.24 eV, or 18% of the largest.", "second_code": "On the same structures and the relaxations' k-points, VASP's r²SCAN differs from our DFT code's by +0.002 eV, or 0.2% of the value."}, "cohesion": {"method": "The cell is parted at the weakest cut that was found for the clean boundary (others may be as weak) by 13 Å of vacuum, with a dipole correction, and relaxed. The change in the work of separation is the guest's energy on the faces less that in its lowest form at the boundary (Rice and Wang's measure), so a positive one strengthens it and a negative one embrittles it. This is ideal brittle parting, with no plasticity, and it matters only as far as the guest gathers there. r²SCAN relaxed 11 of the potential's forms on the faces. Places that would also send a loosely bound Ru atom of the face to the perfect crystal aren't counted.", "lab_check": "This sort passed its lab check, of the sign of a guest's effect on cohesion in metals. Most of those measurements are loose, and the size of the change is unchecked.", "doubts": ["Some of these results are doubtful; see the notes after them."], "with_the_guest_in_its_lowest_form_on_or_just_under_either_face": {"form": "added, in the outermost plane of a face", "r²SCAN": {"guest_to_neighbours_A": {"Ru": [1.96, 1.98, 2.03, 2.1]}, "largest_move_of_the_host_A": 0.19, "guest_Bader_charge_e": -0.76, "change_in_work_function_eV": 0.1, "segregation_energy_eV": -1.62}, "change_in_work_of_separation_eV_per_guest": {"r²SCAN": -0.4, "PBEsol": -0.31, "RPBE": -0.43}, "at_this_coverage": {"r²SCAN": {"J_m2": -0.08, "percent_of_the_clean_work": -1.5}}, "agreement": "The methods agree on the sign. In r²SCAN, PBEsol and RPBE it lowers the work of separation of the boundary. They span 0.12 eV, or 28% of the largest."}, "with_the_guest_left_where_that_cut_finds_it": {"form": "added, 0.4 Å beyond the outermost plane of a face", "r²SCAN": {"guest_to_neighbours_A": {"Ru": [1.9, 1.92, 1.94]}, "largest_move_of_the_host_A": 0.14, "guest_Bader_charge_e": -0.64, "change_in_work_function_eV": 0.13, "segregation_energy_eV": -1.24}, "change_in_work_of_separation_eV_per_guest": {"r²SCAN": -0.01, "PBEsol": 0.12, "RPBE": -0.12}, "at_this_coverage": {"r²SCAN": {"J_m2": 0.0, "percent_of_the_clean_work": 0.0}}, "agreement": "The methods disagree on the sign. In RPBE it lowers the work of this parting, which isn't the easiest. In PBEsol it raises the work of this parting, which isn't the easiest. In r²SCAN the value is within 0.05 eV of zero. They span 0.24 eV, or 200% of the largest."}, "notes_on_the_results": {"doubts": ["In r²SCAN and RPBE, on the faces, the cell without the guest is magnetic, which may be an artefact."]}}, "structure": {"about": "The lowest form at the boundary, relaxed in r²SCAN, in Å, from the guest outwards. The boundary is normal to z.", "cell": [[8.525, 0.0, 0.0], [4.262, 9.75, 0.0], [0.0, 0.0, 23.99]], "atoms": "C 0.00 0.00 0.00; Ru -0.59 0.73 1.76; Ru 1.59 -1.24 0.11; Ru 1.54 1.42 -0.12; Ru -0.56 1.01 -1.76; Ru -0.59 -1.62 -1.26; Ru -0.59 -1.97 1.41; Ru 1.59 -0.46 -2.32; Ru -2.75 -1.05 0.14; Ru -0.58 2.93 0.06; Ru -2.68 1.42 -0.11; Ru 1.58 -0.81 2.52; Ru -2.70 -0.44 -2.34; Ru 1.57 1.78 2.97; Ru -2.71 -0.80 2.55; Ru 1.57 -3.15 -1.56; Ru 1.57 2.14 -2.86; Ru -0.56 -0.85 -3.81; Ru 1.56 -3.45 1.61; Ru 3.70 0.67 1.71; Ru -0.57 -1.18 3.96; Ru 3.70 1.00 -1.75; Ru -0.56 -4.23 -0.28; Ru -0.57 3.30 2.70; Ru 1.57 3.84 1.29; Ru -2.71 1.79 2.96; Ru -2.69 -3.13 -1.53; Ru 1.57 4.03 -1.11; Ru -0.56 3.64 -2.53; Ru -2.69 2.14 -2.87; Ru -2.69 -3.48 1.60; Ru -0.57 -3.51 -3.07; Ru 3.73 2.88 0.06; Ru -0.56 1.76 -4.39; Ru -0.57 1.42 4.52; Ru 1.56 -2.37 -4.15; Ru -0.57 -3.84 3.20; Ru 1.56 0.27 -4.91; Ru -4.80 -1.63 -1.27; Ru 1.56 -0.06 5.05; Ru 1.56 -2.69 4.29; Ru -4.79 -1.99 1.40; Ru 3.70 -0.86 -3.82; Ru -2.69 -2.36 -4.16; Ru 3.69 -1.19 3.96; Ru -2.70 0.27 -4.91; Ru 3.69 3.30 2.69; Ru -2.70 -0.06 5.05; Ru -2.70 -2.69 4.30; Ru 3.70 3.64 -2.52; Ru 3.69 1.41 4.48; Ru 3.70 1.75 -4.36; Ru 1.57 4.46 3.77; Ru 1.57 4.78 -3.61; Ru -0.57 -2.75 -5.66; Ru 1.57 2.54 5.59; Ru 1.57 2.88 -5.47; Ru -4.84 -4.23 -0.29; Ru -0.57 -0.12 -6.42; Ru -0.57 -0.46 6.55; Ru -0.57 -3.09 5.80; Ru -0.57 4.05 5.26; Ru -4.82 -3.50 -3.05; Ru -2.70 2.55 5.59; Ru -2.70 2.88 -5.47; Ru -0.56 4.39 -5.11; Ru -4.83 -3.84 3.21; Ru 5.82 3.86 1.29; Ru 1.56 -1.62 -6.76; Ru 5.83 4.04 -1.12; Ru 1.56 -1.97 6.90; Ru 3.70 -0.12 -6.42; Ru -0.57 2.48 -6.96; Ru -0.57 2.15 7.10; Ru -2.70 -1.62 -6.75; Ru 3.69 -0.46 6.54; Ru 3.69 4.05 5.26; Ru -2.70 -1.97 6.90; Ru 1.57 -4.23 -6.21; Ru 3.70 4.39 -5.10; Ru 1.57 1.01 -7.54; Ru 1.56 0.66 7.64; Ru -4.83 -2.75 -5.66; Ru -2.70 -4.23 -6.20; Ru 1.56 -4.58 6.35; Ru -2.70 1.01 -7.54; Ru -2.70 0.66 7.64; Ru -4.83 -3.09 5.80; Ru 5.82 4.46 3.78; Ru 3.70 2.48 -6.96; Ru -2.70 -4.58 6.35; Ru 3.69 2.15 7.10; Ru 5.83 4.77 -3.62; Ru -0.57 -2.03 -8.24; Ru -0.57 -2.38 8.40; Ru 1.57 3.62 -8.05; Ru 1.56 3.27 8.19; Ru -0.57 -4.62 -7.70; Ru -0.57 0.65 -9.06; Ru -0.57 0.26 9.14; Ru -0.57 4.78 7.86; Ru -2.70 3.27 8.19; Ru 1.56 -0.86 -9.32; Ru 1.56 -3.47 -8.80; Ru 1.56 -1.24 9.48; Ru -2.70 -0.86 -9.32; Ru -4.83 -2.03 -8.24; Ru 3.69 0.65 -9.06; Ru -2.70 -3.47 -8.80; Ru 3.69 0.26 9.14; Ru 1.56 -3.84 8.98; Ru 3.69 4.78 7.86; Ru -2.70 -1.24 9.48; Ru -4.83 -2.37 8.39; Ru -0.57 3.24 -9.46; Ru -0.57 2.86 9.68; Ru -2.70 -3.84 8.97; Ru -4.83 -4.62 -7.71; Ru 1.56 1.41 10.24; Ru 1.56 1.77 -10.30; Ru 5.83 3.62 -8.05; Ru 3.69 3.24 -9.46; Ru -2.70 1.41 10.24; Ru 3.69 2.86 9.68; Ru -2.70 1.77 -10.30; Ru -0.57 -1.41 -10.71; Ru -0.57 -1.63 10.89; Ru -0.57 -3.85 -10.41; Ru -0.57 -4.22 10.50; Ru 1.56 4.01 10.75; Ru 1.56 4.42 -10.61; Ru -4.83 -1.41 -10.71; Ru -0.57 1.03 11.84; Ru -4.83 -1.63 10.89; Ru 1.56 -0.46 -11.95; Ru -4.83 -3.85 -10.41; Ru 1.56 -3.10 11.73; Ru -2.70 -0.46 -11.95; Ru -4.83 -4.22 10.50; Ru -0.57 3.47 -11.84; Ru -2.70 -3.10 11.73; Ru 3.69 1.03 11.84; Ru 5.82 4.01 10.75; Ru 3.69 3.47 -11.84; Ru 5.82 4.42 -10.61"}, "run_times": ["relaxations with the learned potential PET-MAD, which propose the guest's sites, 4 runs (96 to 144 atoms): 130 to 594 s each on 16 vCPUs (AMD EPYC, Intel Xeon).", "r²SCAN relaxation in our DFT code, 29 runs (96 to 145 atoms): 79 to 1,280 s each on 8 vCPUs (AMD EPYC, Intel Xeon).", "r²SCAN single point, with a search for lower electronic states, in our DFT code, 3 runs (96 to 97 atoms): 659 to 758 s each on 8 vCPUs (AMD EPYC).", "PBEsol stresses of the perfect crystal, for its lattice, in our DFT code (2 atoms): 13 s on 16 vCPUs (AMD EPYC).", "PBEsol single point, with a search for lower electronic states, in our DFT code, 2 runs (96 to 97 atoms): 377 to 478 s each on 8 vCPUs (AMD EPYC).", "RPBE stresses of the perfect crystal, for its lattice, in our DFT code (2 atoms): 13 s on 16 vCPUs (AMD EPYC).", "RPBE single point, with a search for lower electronic states, in our DFT code, 2 runs (96 to 97 atoms): 419 to 478 s each on 8 vCPUs (AMD EPYC).", "r²SCAN single point, with a search for lower electronic states, in our DFT code (144 atoms): 950 s on 16 vCPUs (Intel Xeon).", "r²SCAN single point, with a search for lower electronic states, in our DFT code, 18 runs (144 to 145 atoms): 51 to 194 s each on one H200.", "PBEsol single point, with a search for lower electronic states, in our DFT code, 4 runs (144 to 145 atoms): 26 to 36 s each on one H200.", "RPBE single point, with a search for lower electronic states, in our DFT code, 4 runs (144 to 145 atoms): 29 to 85 s each on one H200.", "r²SCAN relaxation in our DFT code, 10 runs (144 to 145 atoms): 35 to 144 s each on one H200.", "r²SCAN relaxation in our DFT code, 5 runs (143 to 145 atoms): 1,219 to 5,697 s each on 16 vCPUs (AMD EPYC, Intel Xeon, Intel Xeon 6975P-C).", "r²SCAN single point, with a search for lower electronic states, in our DFT code (145 atoms): 7,723 s on 32 vCPUs (Intel Xeon).", "PBEsol single point, with a search for lower electronic states, in our DFT code (145 atoms): 1,120 s on 32 vCPUs (Intel Xeon).", "RPBE single point, with a search for lower electronic states, in our DFT code (145 atoms): 3,149 s on 32 vCPUs (Intel Xeon)."]}